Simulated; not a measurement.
{"series": "The size of an interstitial Ir in crystals with a gap, at the charge +2", "what_changes": "the host", "about": "These values are gathered from the members' own records, and the series may have further members that aren't given here. A pair of members is compared in the methods that have both. The methods disagree on it if two put it in opposite orders, each by more than any stated margin, and it's otherwise too close to tell if one is within that margin. Signs are counted likewise. A percentage is null where the mean size is within the margin. Agreement between methods doesn't show that they're right.", "quantities": [{"quantity": "the relaxation volume with the Fermi level tied to the conduction band's edge, in Å³", "methods_and_checks": ["Plane-wave PAW DFT, from supercells' stresses, with each method on its own lattice. Against measurements, and as a share of their mean size, HSE06 missed the volumes of 12 dopants in Si, Ge, GaAs and diamond by 20% on average, the pressure shifts of 16 levels in Si, Ge, GaAs and InP by 19%, and the traceless dipoles of 6 defects in Si and diamond by 26%, with every clear sign right. Most of those levels' shifts are largely the band's own. No other host was checked, and so no oxide or nitride."], "members": [{"member": "monoclinic HfO2", "HSE06": 10.4, "DD-r²SCAN": 12.5, "r²SCAN": 12.3}, {"member": "α-Al2O3", "HSE06": 35.4, "DD-r²SCAN": 34.5, "r²SCAN": 35.5}, {"member": "α-quartz", "note": "This volume may depend on the supercell. The stress and the energies under pressure disagree on this volume."}]}]}